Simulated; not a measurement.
{"material": "P4₂/nmc Nb₄O₅(100) on P-4m2 AlGaAs₂(100) [zincblende (110)]", "family": "metals on semiconductors and insulators", "design": {"substrate": "AlGaAs2", "film": "Nb4O5", "fit": 1}, "method": "One abrupt interface between two stoichiometric slabs in vacuum, at 0 K, with the film strained to the substrate. Indices are on the axes of each space group's standard setting. Each crystal was relaxed beforehand in r²SCAN+rVV10 in VASP. The learned potential PET-MAD ranked its faces and endings, and with D3 chose the arrangement, and but for magnetic metals and some other magnets set the film's thinning and inner displacements and each slab's far face, which DFT holds as they are. r²SCAN+rVV10 in our DFT code (PAW, 480 eV, dipole correction) relaxed up to 6 Å on each side of the interface, and the same atoms of each slab alone, for up to three pairs of endings. The values are those of the pair with the highest work of separation less the cost of its two cuts, which is the potential's less what the bare slabs gain in DFT. Band edges are those of the unstrained bulk crystals in HSE06, plus any spin–orbit shift from r²SCAN in VASP, lined up by the atoms' potentials in each slab's middle, and followed to the interface along any field there.", "check_against_measurements": {"summary": "The barriers were compared with published measurements on 249 pairs, whatever face was measured and with a pair's two barriers related by its measured gap, and were 0.45 eV off for electrons and 0.53 for holes (root mean square), with the largest misses on wide gaps. Their differences between two substrates under one metal beat predicting none, though for electrons only narrowly without the gaps of over 5 eV, but those between two metals on one substrate didn't: they were 0.44 eV off against 0.38, though 70% of those measured at 0.2 eV or more had the right sign. The works were compared with those of 62 pairs, mostly from liquid drops on ceramics or glass and then raised by 28% (the median by which the solid metals' calculated surface energies exceed their liquids' measured surface tensions), and were 0.76 J/m² too high on average, most of all on nitrides, SiC and diamond, and their differences were worse than predicting none (1.04 against 0.54 J/m²). The dipole is unchecked. Where two metals' barriers were calculated to differ by 0.65 eV or more, the measured difference was typically a third of that, so a ranking of metals is the calculation's, and may not hold in real contacts. The 25 electron barriers that were calculated at 0.6 eV or less, with 1.5 eV or more for holes, were 0.5 eV too low on average. About a fifth of the library was added after this comparison: most of its magnets, ordered alloys and semimetals, every crystal of over 24 atoms, and those with Pr, Nd or a noble gas. Eleven electron barriers with those metals, seven of them Cr's, were then 0.77 eV off, or 0.43 without Cr on BN, which was 2.2 eV too low. Three more were stopped unfinished.", "properties": {"electron barrier": {"bar": "missed, with an error in a change of substrate of 0.63 eV, against a bar of 0.40 and 1.31 for predicting no change", "least_change_taken_as_resolved": "0.65 eV"}, "hole barrier": {"bar": "missed, with an error in a change of substrate of 0.80 eV, against a bar of 0.40 and 1.71 for predicting no change", "least_change_taken_as_resolved": "0.8 eV"}}, "failed": {"a barrier's change between two metals on one substrate": "an error of 0.44 eV, against a bar of 0.40 and 0.38 for predicting no change", "work of separation": "an error in a change of 1.04 J/m², against a bar of 0.45 and 0.54 for predicting no change"}}, "known_limit": "Against measurements of liquid metals on crystals with a gap, this method's works of separation did worse than predicting no change. They are those of ideal, clean faces, and can be many times the measured ones, above all on diamond, SiC and nitrides.", "warnings": ["Under this face, AlGaAs₂'s ordered cell has planes with unlike shares of Ga and Al, where a random alloy's are alike. So its bare levels and the values belong to this ordering and ending, and needn't be the alloy's.", "AlGaAs₂ is a small ordered cell, which stands for a crystal whose mixed atoms are usually disordered. Its gap and band edges may differ from a random one's by a few tenths of an eV.", "Nothing tests how far the two crystals would react in time, or whether this interface could be grown. Other faces, endings or oxygen contents can give very different values."], "caution": "Some of these results are doubtful; see the notes after them.", "substrate": {"formula": "AlGaAs2", "space_group": "P-4m2", "lattice_lengths_A": [3.996, 3.996, 5.672], "face": "(100)", "cells_in_the_ending": 1, "outer_planes_before_relaxing": "AlAs, GaAs at 2.0 Å", "on_the_relaxed_bare_face": "each element's outermost atom lies at a depth of 0.0 Å for As, 0.7 Å for Al and 2.1 Å for Ga", "hse06_gap_eV": 1.75, "r2scan_rvv10_gap_without_spin_orbit_coupling_eV": 1.46, "spin_orbit_coupling_included": true, "bare_ionisation_energy_eV": 5.41, "bare_electron_affinity_eV": 3.66}, "film": {"formula": "Nb4O5", "space_group": "P4_2/nmc", "lattice_lengths_A": [6.645, 6.645, 4.8], "face": "(100)", "cells_in_the_ending": 1, "outer_planes_before_relaxing": "Nb₂O, NbO₂ at 1.4 Å, NbO₂ at 1.9 Å", "on_the_relaxed_bare_face": "each element's outermost atom lies at a depth of 0.0 Å for O and 0.4 Å for Nb", "note": "The lattice lengths are the unstrained crystal's, and the bare levels the strained film's.", "bare_work_function_eV": 3.77}, "fit": "2 cells of Nb₄O₅(100) on 3 of AlGaAs₂(100), with [010] along [011], in 68.0 Å² and 144 atoms; the film is strained by +4.4% and +2.1% in the plane and −2.6% along its normal", "values": {"electron_barrier_eV": 0.91, "hole_barrier_eV": 0.84, "work_of_separation_J_per_m2": 2.52, "shortest_distance_across_A": 1.76, "interface_dipole_eV": -0.8}, "standard_errors": {}, "definitions": {"electron_barrier_eV": "The substrate's conduction edge less the Fermi level.", "hole_barrier_eV": "The Fermi level less the substrate's valence edge.", "work_of_separation_J_per_m2": "The energy to part the interface into two relaxed slabs, with the film still strained.", "shortest_distance_across_A": "The shortest distance between an atom of the substrate and one of the film.", "interface_dipole_eV": "How far joining raises the film's levels against the substrate's, from where a common vacuum level puts them."}, "search": ["the learned potential PET-MAD, with D3's dispersion, relaxed 96 placings of 6 pairs of endings, and has a work of separation of 2.26 J/m² for this one", "AlGaAs₂ ends, before relaxing and in one cell of its face, in AlAs, GaAs at 2.0 Å", "Nb₄O₅ ends, before relaxing and in one cell of its face, in Nb₂O, NbO₂ at 1.4 Å, NbO₂ at 1.9 Å", "AlGaAs₂'s indices are on its ordered cell's axes, and its (100) is the (110) face of its parent zincblende"], "other_endings": ["in the same DFT with AlGaAs₂ ending in GaAs, AlAs at 2.0 Å, which ranks 0.51 J/m² behind: electron barrier 1.00 eV, hole barrier 0.75 eV, dipole −0.99 eV and work of separation 2.01 J/m², with a bare ionisation energy of 5.50 eV for AlGaAs₂ and O–Ga nearest across (its joined cell's furthest atom, of Ga, moved 2.33 Å; less sure, for a rearranged joined cell)", "in the same DFT with Nb₄O₅ ending in NbO₂, Nb₂O at 1.4 Å, NbO₂ at 2.8 Å, which ranks 0.90 J/m² behind: electron barrier 1.10 eV, hole barrier 0.65 eV, dipole −0.65 eV and work of separation 1.72 J/m², with a bare work function of 4.11 eV for Nb₄O₅ and O–Al nearest across (its joined cell's furthest atom, of O, moved 2.27 Å; less sure, for a rearranged joined cell)"], "bonding": "shortest distance across 1.76 Å (O–Al, the film's atom first); contacts within 1.17 times their covalent radii and 0.7 Å of both atoms' shortest: O–Al 2.9 per nm² at 1.76 Å, Nb–As 10.3 per nm² at 2.55–3.18 Å, Nb–Al 7.4 per nm² at 2.62–3.19 Å", "structure": {"cell_A": [[3.996, 5.672, 0.0], [-7.992, 5.672, 0.0], [0.0, 0.0, 50.4]], "symbols": "Ga As Al As Ga As Al As Ga As Al As Ga As Al As Ga As Al As Ga As Al As Ga As Al As Ga As Al As Ga As Al As Ga As Al As Ga As Al As Ga As Al As Ga As Al As Ga As Al As Ga As Al As Ga As Al As Ga As Al As Ga As Al As Nb O O O O Nb Nb Nb O Nb O O O O Nb Nb Nb O Nb O O O O Nb Nb Nb O Nb O O O O Nb Nb Nb O Nb O O O O Nb Nb Nb O Nb O O O O Nb Nb Nb O Nb O O O O Nb Nb Nb O Nb O O O O Nb Nb Nb O", "substrate_atoms": 72, "positions_from_the_learned_potential_A": [[-4.0, 5.25, 8.21], [-2.0, 9.75, 7.52], [-2.0, 8.52, 9.65], [-4.0, 7.1, 9.77], [-3.99, 5.65, 11.77], [-2.0, 9.89, 11.73], [-2.0, 8.51, 13.75], [-4.0, 7.09, 13.75], [-4.0, 5.67, 15.75], [-2.0, 9.92, 15.75], [-2.0, 8.51, 17.74], [-4.0, 7.09, 17.74], [-4.0, 5.67, 19.74], [-2.0, 9.92, 19.74], [-2.0, 8.51, 21.74], [-4.0, 7.09, 21.74], [-4.0, 5.67, 23.74], [-2.0, 9.92, 23.74], [-2.0, 8.53, 25.81], [-4.02, 7.15, 25.68], [-3.96, 5.7, 27.61], [-6.0, 4.29, 27.86], [-3.09, 9.32, 30.07], [-3.74, 6.89, 29.67], [-4.0, 10.93, 8.21], [1.99, 4.08, 7.52], [2.0, 2.85, 9.65], [-0.0, 1.43, 9.77], [-3.99, 11.33, 11.77], [2.0, 4.22, 11.73], [2.0, 2.84, 13.75], [-0.0, 1.42, 13.75], [0.0, 0.0, 15.75], [2.0, 4.25, 15.75], [2.0, 2.84, 17.74], [-0.0, 1.42, 17.74], [0.0, 0.0, 19.74], [2.0, 4.25, 19.74], [2.0, 2.84, 21.74], [-0.0, 1.42, 21.74], [0.0, 0.0, 23.74], [2.0, 4.25, 23.74], [1.97, 2.87, 25.77], [-0.01, 1.45, 25.62], [3.93, 5.58, 27.46], [2.03, 4.13, 27.9], [-5.9, 7.88, 29.77], [-0.12, 1.55, 29.21], [-0.0, 5.25, 8.21], [-2.0, 4.08, 7.52], [-2.0, 2.85, 9.65], [-0.0, 7.1, 9.77], [0.0, 5.65, 11.77], [-2.0, 4.22, 11.73], [-2.0, 2.84, 13.75], [-0.0, 7.09, 13.75], [-0.0, 5.67, 15.75], [-2.0, 4.25, 15.75], [-2.0, 2.84, 17.74], [-0.0, 7.09, 17.74], [-0.0, 5.67, 19.74], [-2.0, 4.25, 19.74], [-2.0, 2.84, 21.74], [-0.0, 7.09, 21.74], [-0.0, 5.67, 23.74], [-2.0, 4.25, 23.74], [-1.99, 2.85, 25.72], [0.02, 7.11, 25.8], [0.11, 5.68, 27.8], [-1.96, 4.33, 27.66], [-1.94, 3.14, 29.75], [0.25, 7.0, 30.01], [0.83, 6.78, 42.55], [-5.34, 4.91, 42.88], [-3.47, 7.57, 42.87], [-3.48, 3.08, 42.49], [-1.13, 6.41, 42.49], [-1.44, 4.13, 42.37], [-2.64, 6.69, 41.21], [-4.24, 4.42, 41.21], [-2.16, 8.9, 41.08], [-1.44, 4.13, 39.79], [-3.41, 3.14, 39.74], [-1.17, 6.33, 39.74], [-5.18, 4.92, 39.33], [-3.43, 7.42, 39.33], [0.83, 6.78, 39.22], [-1.94, 7.03, 37.92], [-4.33, 3.64, 37.92], [-2.38, 4.79, 37.92], [0.83, 6.77, 36.57], [-5.2, 4.96, 36.53], [-3.47, 7.42, 36.53], [-3.43, 3.14, 36.07], [-1.17, 6.34, 36.07], [-1.48, 4.15, 36.05], [-2.69, 6.7, 34.69], [-4.28, 4.46, 34.68], [-2.31, 9.05, 34.66], [-1.45, 4.09, 33.31], [-3.42, 3.09, 33.33], [-1.17, 6.23, 33.27], [-5.11, 4.96, 32.78], [-3.44, 7.41, 32.85], [0.87, 6.68, 32.72], [-1.88, 7.04, 31.53], [-4.32, 3.49, 31.5], [-2.17, 4.16, 31.18], [-3.16, 9.61, 42.55], [-1.35, 2.08, 42.88], [0.53, 4.73, 42.87], [-7.47, 5.92, 42.49], [-5.13, 9.24, 42.49], [-5.43, 6.96, 42.37], [1.35, 3.85, 41.21], [-0.24, 1.58, 41.21], [1.83, 6.06, 41.08], [-5.44, 6.96, 39.79], [-7.41, 5.97, 39.74], [-5.16, 9.16, 39.74], [-1.19, 2.09, 39.33], [0.57, 4.58, 39.33], [-3.17, 9.61, 39.22], [2.05, 4.2, 37.92], [-0.33, 0.8, 37.92], [-6.38, 7.63, 37.92], [-3.16, 9.61, 36.57], [-1.2, 2.12, 36.53], [0.53, 4.58, 36.53], [-7.43, 5.98, 36.08], [-5.18, 9.18, 36.08], [-5.46, 6.99, 36.06], [1.28, 3.9, 34.69], [-0.29, 1.63, 34.69], [1.61, 6.19, 34.63], [-5.42, 7.01, 33.38], [-7.28, 5.98, 33.38], [-5.09, 9.2, 33.42], [-1.22, 2.04, 32.8], [0.56, 4.55, 32.78], [-3.08, 9.6, 32.78], [2.28, 4.3, 31.61], [-0.27, 0.73, 31.6], [-6.32, 7.88, 31.53]], "relaxed_positions_A": [[-4.0, 5.25, 8.21], [-2.0, 9.75, 7.52], [-2.0, 8.52, 9.65], [-4.0, 7.1, 9.77], [-3.99, 5.65, 11.77], [-2.0, 9.89, 11.73], [-2.0, 8.51, 13.75], [-4.0, 7.09, 13.75], [-4.0, 5.67, 15.75], [-2.0, 9.92, 15.75], [-2.0, 8.51, 17.74], [-4.0, 7.09, 17.74], [-4.0, 5.67, 19.74], [-2.0, 9.92, 19.74], [-2.0, 8.51, 21.74], [-4.0, 7.09, 21.74], [-4.0, 5.67, 23.74], [-2.0, 9.92, 23.74], [-1.98, 8.54, 25.82], [-3.98, 7.13, 25.72], [-3.94, 5.78, 27.75], [-5.93, 4.29, 27.92], [-2.71, 10.81, 30.24], [-3.66, 6.97, 29.87], [-4.0, 10.93, 8.21], [1.99, 4.08, 7.52], [2.0, 2.85, 9.65], [-0.0, 1.43, 9.77], [-3.99, 11.33, 11.77], [2.0, 4.22, 11.73], [2.0, 2.84, 13.75], [0.0, 1.42, 13.75], [0.0, 0.0, 15.75], [2.0, 4.25, 15.75], [2.0, 2.84, 17.74], [0.0, 1.42, 17.74], [0.0, 0.0, 19.74], [2.0, 4.25, 19.74], [2.0, 2.84, 21.74], [0.0, 1.42, 21.74], [0.0, 0.0, 23.74], [2.0, 4.25, 23.74], [2.0, 2.84, 25.73], [-0.02, 1.47, 25.62], [4.03, 5.55, 27.41], [2.03, 4.18, 27.78], [-5.65, 8.35, 29.75], [-0.09, 1.45, 29.31], [-0.0, 5.25, 8.21], [-2.0, 4.08, 7.52], [-2.0, 2.85, 9.65], [-0.0, 7.1, 9.77], [0.0, 5.65, 11.77], [-2.0, 4.22, 11.73], [-2.0, 2.84, 13.75], [0.0, 7.09, 13.75], [0.0, 5.67, 15.75], [-2.0, 4.25, 15.75], [-2.0, 2.84, 17.74], [0.0, 7.09, 17.74], [0.0, 5.67, 19.74], [-2.0, 4.25, 19.74], [-2.0, 2.84, 21.74], [0.0, 7.09, 21.74], [0.0, 5.67, 23.74], [-2.0, 4.25, 23.74], [-2.04, 2.83, 25.71], [-0.02, 7.05, 25.82], [0.01, 5.62, 27.88], [-2.02, 4.26, 27.67], [-2.24, 2.79, 29.59], [0.17, 6.73, 30.11], [1.27, 8.12, 42.59], [-4.9, 6.26, 42.92], [-3.03, 8.92, 42.92], [-3.04, 4.43, 42.54], [-0.69, 7.75, 42.54], [-1.0, 5.47, 42.42], [-2.2, 8.03, 41.25], [-3.8, 5.77, 41.25], [-1.72, 10.24, 41.12], [-1.0, 5.47, 39.83], [-2.97, 4.48, 39.78], [-0.72, 7.67, 39.78], [-4.74, 6.27, 39.37], [-2.99, 8.76, 39.37], [1.27, 8.12, 39.26], [-1.5, 8.38, 37.96], [-3.88, 4.98, 37.96], [-1.94, 6.14, 37.96], [1.27, 8.12, 36.61], [-4.75, 6.3, 36.58], [-3.03, 8.76, 36.57], [-2.99, 4.49, 36.11], [-0.74, 7.7, 36.09], [-1.03, 5.51, 36.07], [-2.25, 8.03, 34.71], [-3.84, 5.79, 34.74], [-1.84, 10.29, 34.71], [-1.04, 5.48, 33.44], [-2.96, 4.45, 33.38], [-0.74, 7.6, 33.27], [-4.77, 6.23, 32.89], [-3.04, 8.71, 32.85], [1.35, 8.06, 32.74], [-1.5, 8.38, 31.49], [-3.97, 4.86, 31.59], [-2.34, 3.83, 31.0], [-2.72, 10.96, 42.59], [-0.91, 3.42, 42.92], [0.97, 6.08, 42.92], [-7.03, 7.26, 42.54], [-4.68, 10.59, 42.54], [-4.99, 8.31, 42.42], [1.79, 5.2, 41.25], [0.2, 2.93, 41.25], [2.28, 7.41, 41.12], [-4.99, 8.31, 39.83], [-6.96, 7.32, 39.78], [-4.72, 10.51, 39.78], [-0.74, 3.43, 39.37], [1.01, 5.93, 39.37], [-2.73, 10.96, 39.26], [2.5, 5.54, 37.96], [0.11, 2.15, 37.96], [-5.93, 8.98, 37.96], [-2.72, 10.95, 36.61], [-0.76, 3.47, 36.58], [0.97, 5.93, 36.57], [-6.97, 7.33, 36.13], [-4.73, 10.53, 36.09], [-5.01, 8.34, 36.08], [1.74, 5.21, 34.7], [0.17, 2.97, 34.77], [2.01, 7.57, 34.62], [-5.02, 8.3, 33.4], [-6.93, 7.22, 33.52], [-4.75, 10.45, 33.29], [-0.73, 3.42, 32.93], [0.99, 5.88, 32.86], [-2.71, 10.84, 32.86], [2.56, 5.69, 31.48], [0.21, 2.06, 31.77], [-6.07, 9.03, 31.32]], "largest_force_eV_per_A": 0.063}, "notes_on_the_results": {"warnings": ["The joined cell has rearranged, moving an atom of Al in AlGaAs₂ by 2.5 Å and an atom of O in Nb₄O₅ by 2.4 Å, and another search could end elsewhere."]}, "run_times": ["structure search with the learned potential PET-MAD and D3 (144 atoms): 607 s on 16 vCPUs (AMD EPYC).", "r²SCAN+rVV10 potentials and edges of a bulk crystal in our DFT code (4 atoms): 7 s on 16 vCPUs (Intel Xeon).", "HSE06 band edges of a bulk crystal in our DFT code (4 atoms): 9 s on 16 vCPUs (AMD EPYC).", "r²SCAN+rVV10 relaxation of a slab in our DFT code, 8 runs (72 to 144 atoms): 46 to 655 s each on 16 vCPUs (AMD EPYC, Intel Xeon).", "r²SCAN+rVV10 single point of a slab in our DFT code, 3 runs (144 atoms): 193 to 284 s each on 60 vCPUs (Intel Xeon).", "r²SCAN+rVV10 single point of a slab in our DFT code, 4 runs (72 atoms): 50 to 124 s each on 16 vCPUs (AMD EPYC, Intel Xeon)."]}